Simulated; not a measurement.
{"film": "amorphous In₂O₃", "defect": "an oxygen vacancy", "series": "Oxygen vacancies in amorphous In₂O₃, from site to site", "method": "Plane-wave PAW DFT in our DFT code, at the one k-point (¼, ¼, ¼) and at the film's own fixed lattice. r²SCAN found the structures, with the middle of a smooth cutoff at 330 eV in the searches and then at 540 eV. HSE06, DD-PBE0 and HISS are single points at those structures, at 510 eV. DD-PBE0 has 1/ε∞ = 0.243 of exact exchange, by the film's calculated ε∞, and HISS is a double range-separated hybrid. An even number of electrons was relaxed without spin, and then tested for a lower magnetic state in r²SCAN, but in the hybrids only at saddles with a narrow gap. \"HSE06, relaxed\" is no single point, but has each structure converged again in HSE06. At each charge DFT relaxed starting structures about the site, and for a full shell that stayed there a learned potential proposed more. The lowest form at the site was taken, which needn't be the lowest in the cell. Where hops were searched, it then settled, step by step, into any lower minimum that it reaches with its electrons kept, either over less than 0.2 eV or, if that minimum is no hop away, by a way no higher than its lowest hop. Values are for the settled form unless they say otherwise. A vacancy lies at that O site of the perfect film which is left over when all O are matched to those by the least movement, so it can move while trapped electrons stay on some of the same metals. An ionised one often settles at another site, and its main level then includes that move. Annealing, which wasn't done, would let an ionised one find lower sites and the glass close up further about it, and so raise its levels. A hop moves an O or H by over 1.5 Å to another site, or changes what an H is bonded to. It keeps any trapped electrons at every minimum and saddle on its way, and in r²SCAN has a barrier back of at least 0.15 eV. Its barrier is r²SCAN's highest saddle over the start, with no zero-point energy or correction for images. Where it has several, those within 0.1 eV of that one were tested too, and some lower ones, as where its prefactor is large. Its rate adds the waiting time over any of them that lengthens the wait by a quarter or more in some method. An untested one may still be the slowest. A rate is along that one way, and counts no time in any minimum but the start. A hop's end may fall further. A single hop may be undone, so these aren't the activation energies of diffusion. Climbing-image nudged elastic bands (NEBs) ran towards the likeliest neighbouring minima. A saddle was sought at each hump, and any that converged was relaxed down both sides, until saddles, or NEBs with no hump, joined the two ends, or a few rounds had run. The lowest hops found are given, with each sort of end in turn. Rates are from harmonic transition-state theory with quantum modes and no thermal expansion, times Skodje and Truhlar's tunnelling factor for a parabolic barrier. A prefactor is one saddle's rate divided by exp(−barrier/kT), so it includes the zero-point energy, which the barrier leaves out. Every method's rate has r²SCAN's prefactor, in which any other mode within 15 cm⁻¹ of zero counts as 15. The modes are the whole cell's, at the lower cutoff. Structures and charges are r²SCAN's. In, Ga and Zn count as bonded to O within 2.65, 2.35 and 2.5 Å, and to H within 2.45, 2.2 and 2.25. A bond to O is broken or made if it passes that by 0.15 Å on both sides. Coordinates are in Å from the O, the vacant site, the H or the middle of two H.", "film's_making": "The film is modelled by 7 cubic, periodic and stoichiometric cells of 180 atoms, with no surface and no hydrogen of their own. A learned potential cooled each from a melt, at 30 K/ps from 1,900 to 700 K, at no pressure. Most compositions were cooled more slowly, but those like this one then tend to crystallise. 5 more of this film's cells were dropped for beginning to crystallise. r²SCAN relaxed the cells to zero pressure, though a cube keeps a shear stress of about 1 GPa, and aged them: it put a vacancy (neutral, and +2) or a proton at each O, or a hydride beside each metal atom, relaxed, undid that and relaxed again, and kept any form that was over 0.04 eV lower with no O–O or metal–metal bond. A wider search can still find lower ones. A sputtered or ALD film isn't made so, and its structure may differ.", "known_errors": "At 34 sites r²SCAN's search was repeated with twice the effort and another seed. Of their 50 lowest barriers, 37 stayed within 0.05 eV. The rest moved by a median of 24%, and three several-fold, mostly as the defect began in another form. At the full cutoff and with opposite finite differences, 12 hops' r²SCAN prefactors moved by 0.08 of a decade (root mean square; 20%), but the harmonic approximation itself wasn't tested. Converged again in cells eight times as large, in r²SCAN at the lower cutoff, 61 barriers moved by 0.10 eV (root mean square; 12% of their mean), and most where the defect rearranges the film widely. Nine more had saddles whose filled level lay over r²SCAN's conduction edge or within 0.3 eV of it, and at least four of those ionised. Even with their electrons kept at the defect, the nine fell by 25% on average (17% in HSE06 at those structures), and two by over 75%. At the same structures, 31 r²SCAN barriers differed in VASP by 0.05 eV (root mean square; 6%). Against the RPA at the same structures, 36 barriers of defects with H were on average 12% lower in r²SCAN, and 7 to 8% in HSE06 and DD-PBE0, while HISS's scattered by 12%. For 24 of bare vacancies, the root mean square difference was 5% in HSE06 and DD-PBE0, 10% in r²SCAN and 14% in HISS. ", "lab_check": "We found no measured barrier or rate that is known to be this defect's, so these values are unchecked. Models of films' anneals and transistors' drift that were built on like calculations have missed their tests against measurements.", "cell": {"atoms": "In72 O108", "side_Å": 13.46, "film's_density_g/cm³": 6.77}, "site": "cell 3, site 75 (In4), an O that was chosen at random, apart from its cell's others", "charges": [{"charge": "+2", "start": {"vacant_O_site_in_the_perfect_film,_which_isn't_the_chosen_one": {"its_metals_(and_how_many_O_each_has)": "In at 2.09 Å (4 O), In at 2.20 Å (5 O), In at 2.29 Å (5 O), In at 2.31 Å (6 O)", "Bader_charge_e": -1.28, "electron's_potential_energy_over_the_mean_at_O_eV": -0.06}}, "search": "18 relaxations at neighbouring places, 23 NEBs and 25 saddles", "hops": [{"hop": "the vacancy moves", "saddles_on_the_way": 4, "film's_change": {"furthest_move": "O by 1.70 Å", "move_over_0.5_Å": "15 O and 5 In", "bonds_broken": "10 In–O", "bonds_made": "11 In–O"}, "saddle": {"its_unstable_mode_moves_most": "O", "moving_O's_metals": "In at 1.98 Å (4 O), In at 2.08 Å (5 O)", "atoms_within_3.5_Å_of_the_moving_O_xyz": "O 0.00 0.00 0.00; In -0.48 -1.55 1.13; In 0.38 1.80 0.96; O -0.25 2.58 -1.11; O 1.59 0.50 2.29; O -0.64 0.08 -2.92; In 2.68 -0.76 1.10; O 1.45 -2.51 1.37; In -2.49 0.03 -2.11; O 2.06 2.78 0.31", "imaginary_wavenumber_cm⁻¹": 108}, "end": {"metals_about_the_emptied_site": "In3"}, "end_over_the_start_eV": {"r²SCAN": 0.66, "HSE06": 0.92, "DD-PBE0": 0.91, "HISS": 1.07, "HSE06, relaxed": 0.95}, "barrier_eV": {"r²SCAN": 0.87, "HSE06": 1.05, "DD-PBE0": 1.04, "HISS": 1.15, "HSE06, relaxed": 1.09}, "barrier's_range_across_methods": {"eV": 0.28, "percent_of_their_mean": 27}, "zero-point_change_eV": -0.05, "rates": {"100 °C": {"prefactor_THz": 1.6, "log10_of_the_rate_per_second": {"r²SCAN": 0.4, "HSE06": -2.0, "DD-PBE0": -1.8, "HISS": -3.3, "HSE06, relaxed": -2.5}, "range_in_decades": 3.7}, "250 °C": {"prefactor_THz": 1.3, "log10_of_the_rate_per_second": {"r²SCAN": 3.7, "HSE06": 2.0, "DD-PBE0": 2.1, "HISS": 1.1, "HSE06, relaxed": 1.6}, "range_in_decades": 2.7}, "400 °C": {"prefactor_THz": 1.2, "log10_of_the_rate_per_second": {"r²SCAN": 5.6, "HSE06": 4.2, "DD-PBE0": 4.3, "HISS": 3.5, "HSE06, relaxed": 3.9}, "range_in_decades": 2.1}}}, {"hop": "the vacancy moves", "saddles_on_the_way": 1, "film's_change": {"furthest_move": "O by 2.20 Å", "move_over_0.5_Å": "6 O", "bonds_broken": "4 In–O", "bonds_made": "4 In–O"}, "saddle": {"its_unstable_mode_moves_most": "O", "moving_O's_metals": "In at 2.00 Å (4 O), In at 2.06 Å (6 O)", "atoms_within_3.5_Å_of_the_moving_O_xyz": "O 0.00 0.00 0.00; In -0.92 -0.11 -1.77; In 1.17 -0.38 1.65; O 1.00 2.42 -0.53; In 2.05 0.93 -1.46; O 0.47 1.63 2.33; In -1.51 1.87 1.65; O 0.82 -0.05 -2.91; O 0.00 -1.77 2.69; O -1.59 1.81 -2.21; O -0.77 -3.21 -0.07; O 2.61 -1.81 1.15; O 2.99 0.94 1.53", "imaginary_wavenumber_cm⁻¹": 178}, "end": {"metals_about_the_emptied_site": "In3"}, "end_over_the_start_eV": {"r²SCAN": 0.6, "HSE06": 0.56, "DD-PBE0": 0.56, "HISS": 0.46, "HSE06, relaxed": 0.55}, "barrier_eV": {"r²SCAN": 1.15, "HSE06": 1.17, "DD-PBE0": 1.17, "HISS": 1.11, "HSE06, relaxed": 1.15}, "barrier's_range_across_methods": {"eV": 0.06, "percent_of_their_mean": 5}, "zero-point_change_eV": 0.0, "rates": {"100 °C": {"prefactor_THz": 6.1, "log10_of_the_rate_per_second": {"r²SCAN": -2.7, "HSE06": -3.0, "DD-PBE0": -3.0, "HISS": -2.2, "HSE06, relaxed": -2.8}, "range_in_decades": 0.8}, "250 °C": {"prefactor_THz": 6.4, "log10_of_the_rate_per_second": {"r²SCAN": 1.8, "HSE06": 1.6, "DD-PBE0": 1.5, "HISS": 2.1, "HSE06, relaxed": 1.7}, "range_in_decades": 0.6}, "400 °C": {"prefactor_THz": 6.6, "log10_of_the_rate_per_second": {"r²SCAN": 4.2, "HSE06": 4.1, "DD-PBE0": 4.1, "HISS": 4.5, "HSE06, relaxed": 4.2}, "range_in_decades": 0.4}}}, {"hop": "the vacancy moves", "saddles_on_the_way": 1, "film's_change": {"furthest_move": "O by 1.77 Å", "move_over_0.5_Å": "4 O", "bonds_broken": "3 In–O", "bonds_made": "3 In–O"}, "saddle": {"its_unstable_mode_moves_most": "O", "moving_O's_metals": "In at 2.02 Å (5 O), In at 2.03 Å (5 O)", "atoms_within_3.5_Å_of_the_moving_O_xyz": "O 0.00 0.00 0.00; In 1.64 -0.81 -0.84; In -1.05 1.14 1.31; O 2.15 1.40 -1.21; In 0.30 2.15 -1.89; O 1.09 2.24 1.53; O 0.63 -2.77 -0.90; O -1.91 -0.29 2.57; O -1.27 1.10 -2.77; In 0.64 -1.41 2.85; O -2.72 -1.80 -0.16; O -3.01 1.48 0.42; O 3.42 -0.41 0.43", "imaginary_wavenumber_cm⁻¹": 165}, "end": {"metals_about_the_emptied_site": "In3"}, "end_over_the_start_eV": {"r²SCAN": 0.87, "HSE06": 0.88, "DD-PBE0": 0.88, "HISS": 0.91, "HSE06, relaxed": 0.85}, "barrier_eV": {"r²SCAN": 1.19, "HSE06": 1.19, "DD-PBE0": 1.19, "HISS": 1.2, "HSE06, relaxed": 1.15}, "barrier's_range_across_methods": {"eV": 0.04, "percent_of_their_mean": 3}, "zero-point_change_eV": -0.01, "rates": {"100 °C": {"prefactor_THz": 30.0, "log10_of_the_rate_per_second": {"r²SCAN": -2.5, "HSE06": -2.5, "DD-PBE0": -2.6, "HISS": -2.7, "HSE06, relaxed": -2.1}, "range_in_decades": 0.6}, "250 °C": {"prefactor_THz": 31.0, "log10_of_the_rate_per_second": {"r²SCAN": 2.1, "HSE06": 2.1, "DD-PBE0": 2.1, "HISS": 2.0, "HSE06, relaxed": 2.4}, "range_in_decades": 0.4}, "400 °C": {"prefactor_THz": 32.0, "log10_of_the_rate_per_second": {"r²SCAN": 4.6, "HSE06": 4.6, "DD-PBE0": 4.6, "HISS": 4.6, "HSE06, relaxed": 4.9}, "range_in_decades": 0.3}}}]}, {"charge": "0", "start": {"vacant_O_site_in_the_perfect_film": {"its_metals_(and_how_many_O_each_has)": "In at 2.15 Å (5 O), In at 2.23 Å (5 O), In at 2.24 Å (6 O), In at 2.24 Å (5 O)", "Bader_charge_e": -1.31, "electron's_potential_energy_over_the_mean_at_O_eV": -0.22}, "trapped_electrons": {"of_the_highest_filled_level": "In with 3 O has 22% (and gains 0.65 e), In with 5 O has 6% (and gains 0.19 e)", "closest_of_those_metals": "In–In at 3.05 Å, against 3.49 in the perfect film"}}, "search": "12 relaxations at neighbouring places, 14 NEBs and 13 saddles", "ionising": "It can give electrons to the conduction band. In r²SCAN the lowest such way found has its top 0.00 eV over the start. That is only an upper bound, and has no rate, since the band lies well over its true edge at this k-point. That way is lower than any hop that was found at this charge, so in r²SCAN it would probably ionise first.", "hops": [{"hop": "the vacancy moves", "saddles_on_the_way": 2, "film's_change": {"furthest_move": "O by 2.64 Å", "move_over_0.5_Å": "2 O and 4 In", "bonds_broken": "6 In–O", "bonds_made": "6 In–O"}, "saddle": {"its_unstable_mode_moves_most": "O", "moving_O's_metals": "In at 2.05 Å (3 O), In at 2.09 Å (5 O)", "atoms_within_3.5_Å_of_the_moving_O_xyz": "O 0.00 0.00 0.00; In 1.26 -0.69 -1.46; In -0.36 1.94 0.67; O -2.39 0.90 0.16; In -2.18 -0.93 1.44; O -0.48 -1.15 2.56; In -2.48 -0.23 -1.67; In -0.63 -2.74 -1.20; O -2.50 -1.94 -0.40; O 2.62 0.83 -1.67; O 1.14 3.00 -0.37; O -0.37 2.01 2.77", "imaginary_wavenumber_cm⁻¹": 64}, "end": {"trapped_electrons": {"of_the_highest_filled_level": "In with 3 O has 19% (and gains 0.77 e), In with 4 O has 11% (and gains 0.41 e)", "closest_of_those_metals": "In–In at 2.82 Å, against 3.67 in the perfect film"}, "metals_about_the_emptied_site": "In3"}, "end_over_the_start_eV": {"r²SCAN": 0.12, "HSE06": 0.06, "DD-PBE0": 0.03, "HISS": -0.06, "HSE06, relaxed": 0.08}, "barrier_eV": {"r²SCAN": 0.98, "HSE06": 1.02, "DD-PBE0": 0.99, "HISS": 1.05, "HSE06, relaxed": 1.01}, "barrier's_range_across_methods": {"eV": 0.07, "percent_of_their_mean": 7}, "zero-point_change_eV": -0.02, "rates": {"100 °C": {"prefactor_THz": 3.8, "log10_of_the_rate_per_second": {"DD-PBE0": -0.8, "HISS": -1.5, "HSE06, relaxed": -1.1}, "range_in_decades": 0.7}, "250 °C": {"prefactor_THz": 3.4, "log10_of_the_rate_per_second": {"DD-PBE0": 3.0, "HISS": 2.5, "HSE06, relaxed": 2.8}, "range_in_decades": 0.5}, "400 °C": {"prefactor_THz": 3.3, "log10_of_the_rate_per_second": {"DD-PBE0": 5.1, "HISS": 4.7, "HSE06, relaxed": 4.9}, "range_in_decades": 0.4}}, "notes": ["At the saddle, in r²SCAN, the highest filled level lies over the conduction edge or within 0.3 eV of it, so in a larger cell the band may take its electrons."]}], "notes": ["At the start, in r²SCAN and HSE06, the highest filled level lies over the conduction edge or within 0.3 eV of it, so in a larger cell the band may take its electrons."]}], "note_on_the_runs": "A run of rough relaxations has up to four, with the time of all and the steps of the longest.", "run_times": ["rough r²SCAN relaxations of a search, in our DFT code, 6 runs (179 atoms): 285 to 694 s each on 8 vCPUs (AMD EPYC).", "rough r²SCAN bands, with their saddles and descents, in our DFT code, 27 runs (179 atoms): 144 to 2,037 s each on 8 vCPUs (AMD EPYC, AMD EPYC 9755).", "r²SCAN saddle search and single point, in our DFT code, 4 runs (179 atoms): 345 to 519 s each on 8 vCPUs (AMD EPYC, Intel Xeon).", "single points in HSE06, DD-PBE0, HISS, with the search for lower states, in our DFT code, 6 runs (179 atoms): 37 to 47 s each on one H200.", "HSE06 saddle search and single point, in our DFT code, 3 runs (179 atoms): 31 to 34 s each on one H200.", "r²SCAN relaxation and single point, in our DFT code, 5 runs (179 atoms): 298 to 940 s each on 8 vCPUs (AMD EPYC, AMD EPYC 9755, Intel Xeon).", "HSE06 relaxation and single point, in our DFT code, 3 runs (179 atoms): 26 to 31 s each on one H200.", "the whole cell's rough r²SCAN force constants, by finite differences, in our DFT code, 4 runs (179 atoms): 229 to 256 s each on one H200.", "rough r²SCAN relaxations of a search, in our DFT code, 3 runs (179 atoms): 453 to 1,111 s each on 4 vCPUs (AMD EPYC).", "rough r²SCAN bands, with their saddles and descents, in our DFT code, 10 runs (179 atoms): 366 to 3,708 s each on 4 vCPUs (AMD EPYC, Intel Xeon).", "single points in HSE06, DD-PBE0, HISS, with the search for lower states, in our DFT code, 2 runs (179 atoms): 53 to 112 s each on one H100.", "HSE06 saddle search and single point, in our DFT code (179 atoms): 41 s on one H100.", "HSE06 relaxation and single point, in our DFT code (179 atoms): 27 s on one H100.", "the whole cell's rough r²SCAN force constants, by finite differences, in our DFT code, 2 runs (179 atoms): 204 to 207 s each on one H100."]}